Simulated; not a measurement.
{"formula": "BaZrCl6", "space_group": "C2/c", "property": "effective masses", "method": {"name": "r²SCAN+rVV10 without spin–orbit coupling or phonons, as the bare bands' conductivity masses, averaged over each edge's carriers at 300 K", "program": "The DFT code and BoltzTraP2 26.3.1"}, "notes": ["A carrier's mass is the harmonic mean over directions.", "The distance to the next band is the least at one k-point, among the states within 0.1 eV of the edge.", "Coordinates of k are in the reciprocal axes of the conventional cell.", "The remaining notes are on the crystal's structure and ground state.", "The gap of a halide in r²SCAN+rVV10 is typically 25 to 35% too narrow, by our tests."], "caution": "Some of these results are doubtful; see the notes after them.", "values": {"electron_mass_mₑ": 4.2, "electron_masses_by_direction_mₑ": {"at 3° from c": 2.2, "along b": 4.3, "at 3° from the normal to the bc plane": 33}, "electron_density_of_states_mass_mₑ": 5.4, "effective_density_of_conduction_states_at_300_K_per_cm3": 3.2e+20, "conduction_bottom_at": "zone-boundary point k = (1, 0, 0)", "distance_to_the_next_conduction_band_eV": 0.07, "hole_mass_mₑ": 6.5, "hole_masses_by_direction_mₑ": {"at 20° from [101]": 4.4, "at 16° from [10−1]": 5.8, "along b": 16}, "hole_density_of_states_mass_mₑ": 7.3, "effective_density_of_valence_states_at_300_K_per_cm3": 5e+20, "valence_top_at": "near k = (0, 0.25, 0)", "distance_to_the_next_valence_band_eV": 0.0}, "structure": {"cell": {"a": 10.017, "b": 8.471, "c": 10.748, "beta": 92.07}, "sites": [["Ba", "4e", 0, 0.5244, 0.25], ["Zr", "4c", 0.25, 0.25, 0], ["Cl", "8f", 0.0283, 0.1736, 0.918], ["Cl", "8f", 0.1781, 0.4699, 0.501], ["Cl", "8f", 0.1827, 0.214, 0.2184]], "relaxed_in": "r²SCAN+rVV10", "starting_structure": "a guess, made by putting other elements into another crystal's structure, and relaxing or resizing it with learned potentials"}, "ground_state": {"method": "r²SCAN+rVV10", "program": "dft", "energy_above_hull_meV_per_atom": 0, "magnetic_order": "none"}, "notes_on_the_results": {"on_the_method": {"known_error": "We have no test on bands as narrow as its electrons' and holes', whose masses depend strongly on the functional, and whose real carriers often hop as small polarons."}}, "run_times": {"this_property": ["r²SCAN+rVV10 single point with band energies, 5 runs (16 atoms, 24 k-points): from 14 s (bands at 275 k-points) to 43 s (bands at 320 k-points) on 16 vCPUs, summing to 2.2 min.", "BoltzTraP2, band interpolation and Boltzmann transport (16 atoms, 13 bands, 480 irreducible k-points): 6 s on 4 vCPUs (AMD EPYC).", "Together these used 36 vCPU-minutes."]}}